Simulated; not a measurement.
{"formula": "ScNi6In6", "space_group": "Immm", "property": "plasma frequency and Fermi velocity", "method": {"name": "r²SCAN", "program": "The DFT code and BoltzTraP2 26.3.1", "known_error": "In our tests on 28 metals, its plasma frequencies missed the measured ones by 13% in the median and were mostly too high, most of all in the magnets Fe and FeSn, at 1.7 and 2.6 times the measured."}, "notes": ["BoltzTraP2 interpolated the bands from 9428 irreducible k-points. The sums over the Fermi surface are at 300 K, without spin–orbit coupling. The plasma frequency is Drude's, unscreened. All electrons are taken to have one mean free path λ, which isn't calculated. Correlations that make electrons heavier are left out.", "These are the figures of the magnetic order that is given, and can change much with that order."], "caution": "The crystal's structure or ground state is in some doubt; see the notes after the results.", "structure": {"cell": {"a": 5.226, "b": 8.799, "c": 9.047}, "sites": [["Sc", "2a", 0, 0, 0], ["Ni", "4h", 0, 0.2593, 0.5], ["Ni", "8k", 0.25, 0.25, 0.25], ["In", "4g", 0, 0.3261, 0], ["In", "4i", 0, 0, 0.3381], ["In", "4j", 0.5, 0, 0.1733]], "relaxed_in": "r²SCAN", "starting_structure": "a guess, made by putting other elements into a known structure and scaling its cell"}, "values": {"plasma_frequency_eV": 3.36, "rms_fermi_velocity_1e5_m_per_s": 3.64, "resistivity_times_mean_free_path_1e-16_ohm_m2": 17.5, "lowest_plasma_frequency_eV": 2.57, "highest_plasma_frequency_eV": 4.5, "resistivity_times_mean_free_path_along_best_axis_1e-16_ohm_m2": 11.0, "resistivity_times_mean_free_path_along_worst_axis_1e-16_ohm_m2": 25.1, "spin_polarisation_of_current_percent": 10}, "ground_state": {"method": "r²SCAN", "program": "dft", "energy_above_hull_meV_per_atom": 63, "magnetic_order": "ferromagnetic", "kind_of_order_is_decided_in_this_method": false}, "notes_on_the_results": {"notes": ["The plasma frequency is 4.50 eV along b, 2.64 along a and 2.57 along c, with a root mean square of 3.36.", "The resistivity times λ is 11.0 × 10⁻¹⁶ Ω m² along b, 24.3 along a and 25.1 along c, with a harmonic mean of 17.5.", "The mean plasma frequency is 2.49 eV for the majority spin and 2.25 eV for the minority spin, which add in squares. In these sums the two spins have 0.33 and 0.19 states per eV and atom, with root-mean-square velocities of 3.40 and 4.03 × 10⁵ m/s. With one relaxation time, the current's spin polarisation is 10%, in favour of the majority spin.", "The remaining notes are on the crystal's structure and ground state.", "The magnetic order is undecided, since the lowest states are too close to rank with confidence. DFT often gives a metal weak moments that the real one lacks, so this one's may not be real."]}, "run_times": {"this_property": ["r²SCAN single point with band energies, 37 runs (13 atoms, 500 k-points, spin-polarised): from 28 s (bands at 71 k-points) to 2.4 min (bands at 480 k-points) on 16 vCPUs, summing to 38 min.", "BoltzTraP2, band interpolation and Boltzmann transport, 4 runs (13 atoms, 15 bands): from 5 s (71 irreducible k-points) to 15 s (1,220 irreducible k-points) on 4 vCPUs (AMD EPYC), summing to 33 s.", "BoltzTraP2, band interpolation and Boltzmann transport, 2 runs (13 atoms, 15 bands): 42 s (3,357 irreducible k-points) and 5.9 min (9,428 irreducible k-points) on 32 vCPUs.", "Together these used 14 vCPU-hours."]}}